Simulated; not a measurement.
{"property": "segregation of a dopant, solute or vacancy to a planar fault", "host": "NiAl", "host_structure": "B2", "fault": "antiphase boundary on (1 1 2), with a shift of 1/2[1 1 -1]", "guest": "Cu on a site of Al", "series": ["Guests on sites of Al at the antiphase boundary on (1 1 2), with a shift of 1/2[1 1 -1] in B2 NiAl"], "definition": "A segregation energy is that of the cell with the guest at a site, less that with it at the reference, 12.3 Å from the fault's middle. A negative one means that the fault binds the guest.", "method": "r²SCAN, with plane waves and PAW, in a fixed periodic cell of 168 sites, in which the faults lie 25 Å apart and the guest 8.1 Å from its images. The learned potential PET-MAD, which knows no charge, relaxed 15 starts, with the guest or its neighbours pushed off each site. r²SCAN relaxed every atom, from each ideal site, keeping each start's symmetry. The plane waves faded out smoothly about a cutoff of 480 eV, with Gaussian smearing of 0.2 eV, and energies are taken to zero width. It was relaxed on 3×3×1 k-points, and its energy is on 9×7×2. The DFT code's search for lower electronic states ran on each final structure, on the coarser mesh, and included magnetic ones. PBEsol and RPBE repeated the main sites as single points on r²SCAN's structures, at 360 and 360 eV. The structures were scaled by 0.999 for PBEsol and 1.018 for RPBE, which brings the pure host to that functional's own volume. There is no spin–orbit coupling, and no vibration or temperature. Neighbours are listed out to 3.03 Å, or to 1.22 times the nearest one's distance if that is more.", "known_errors": "These segregation energies haven't been checked against measurements. Wider or longer cells, or denser k-meshes, moved the energies of ten substitutional solutes in nonmagnetic elemental metals by 0.005 eV (5%) on average, and at most by 0.02. Larger cells weren't tried in compounds. A search with three times the starts and no symmetry changed one of 13 cases drawn at random, none of them an interstitial, by over 0.01 eV. That was Ni in TiN, by 0.06, which can leave its site in several directions. A metal's expansion is an estimate, corrected by the finer mesh's stress and a guessed stiffness, and can differ by 0.05 Å from its relaxed structure's.", "segregation_energy_on_the_site_nearest_the_fault's_middle_eV": {"r2SCAN": -0.431, "PBEsol": -0.397, "RPBE": -0.368}, "agreement": "The methods agree on the sign. They span 0.063, or 16% of their mean size.", "sites": [{"height_ang": -0.64, "segregation_energy_eV": {"r2SCAN": -0.431, "PBEsol": -0.397, "RPBE": -0.368}, "r2SCAN": {"without_the_guest": {"neighbours_ang": "2 Ni at 2.422, 1 Ni at 2.462, 1 Ni at 2.471, 1 Ni at 2.496, 1 Al at 2.655, 2 Al at 2.712, 2 Ni at 2.738, 1 Al at 2.740, 2 Al at 3.000", "bader_charge_e": 1.58}, "neighbours_ang": "2 Ni at 2.460, 1 Al at 2.488, 1 Ni at 2.510, 2 Al at 2.535, 1 Ni at 2.542, 1 Ni at 2.556, 1 Al at 2.724, 2 Ni at 2.822, 2 Al at 3.000, 1 Ni at 3.016", "move_off_the_site_ang": 0.1, "bader_charge_e": -0.52, "segregation_on_the_coarser_mesh_eV": -0.427}}, {"height_ang": -1.78, "segregation_energy_eV": {"r2SCAN": -0.122, "PBEsol": -0.115, "RPBE": -0.112}, "r2SCAN": {"without_the_guest": {"neighbours_ang": "1 Ni at 2.448, 3 Ni at 2.457, 2 Ni at 2.483, 1 Ni at 2.513, 1 Al at 2.655, 2 Al at 2.797, 1 Al at 2.883, 1 Ni at 2.982, 2 Al at 3.000", "bader_charge_e": 1.8}, "neighbours_ang": "1 Al at 2.493, 1 Ni at 2.495, 2 Ni at 2.502, 3 Ni at 2.515, 1 Ni at 2.531, 2 Al at 2.777, 1 Al at 2.833, 2 Al at 2.909", "move_off_the_site_ang": 0.08, "bader_charge_e": -0.27, "segregation_on_the_coarser_mesh_eV": -0.119}}, {"height_ang": -2.92, "segregation_energy_eV": {"r2SCAN": -0.097}, "r2SCAN": {"without_the_guest": {"neighbours_ang": "1 Ni at 2.468, 4 Ni at 2.478, 2 Ni at 2.495, 1 Ni at 2.602, 1 Al at 2.740, 2 Al at 2.797, 1 Al at 2.849, 2 Al at 2.888", "bader_charge_e": 1.93}, "neighbours_ang": "1 Ni at 2.498, 2 Ni at 2.518, 2 Ni at 2.523, 2 Ni at 2.540, 1 Al at 2.586, 1 Ni at 2.647, 2 Al at 2.697, 1 Al at 2.812, 2 Al at 2.896", "move_off_the_site_ang": 0.05, "bader_charge_e": -0.2, "segregation_on_the_coarser_mesh_eV": -0.097}}, {"height_ang": -11.12, "segregation_energy_eV": {"r2SCAN": 0.0}, "r2SCAN": {"without_the_guest": {"neighbours_ang": "8 Ni at 2.481, 6 Al at 2.863", "bader_charge_e": 1.94}, "neighbours_ang": "4 Ni at 2.505, 3 Ni at 2.512, 1 Ni at 2.515, 2 Al at 2.812, 4 Al at 2.823", "move_off_the_site_ang": 0.0, "bader_charge_e": -0.11, "segregation_on_the_coarser_mesh_eV": -0.004}}, {"height_ang": -12.29, "role": "the reference", "stands_at_eV": 0.0, "r2SCAN": {"without_the_guest": {"neighbours_ang": "8 Ni at 2.481, 6 Al at 2.863", "bader_charge_e": 1.94}, "neighbours_ang": "6 Ni at 2.508, 2 Ni at 2.514, 2 Al at 2.812, 4 Al at 2.822", "move_off_the_site_ang": 0.0, "bader_charge_e": -0.11}}], "relaxation_volume_at_the_reference_from_the_cell's_pressure_r2SCAN_ang3": -1.8, "clean_fault_r2SCAN": {"energy_mJ_per_m2": 826, "expansion_along_the_normal_ang": 0.14, "volume_for_each_site_ang3": 11.81}, "perfect_crystal_r2SCAN": {"space_group": "Pm-3m (221)", "unstrained_cell_to_which_the_indices_refer": {"a_ang": 2.864, "b_ang": 2.864, "c_ang": 2.864, "alpha": 90.0, "beta": 90.0, "gamma": 90.0}, "bulk_modulus_at_fixed_shape_and_sites_GPa": 176}, "structures_r2SCAN": {"about": "The atoms are those nearest the guest, in Å from it, with z along the fault's normal.", "cell_ang": [[8.1, 0.0, 0.0], [0.0, 9.921, 0.0], [-2.025, -2.5, 24.695]], "at_a_height_of_-0.64_ang": ["Cu 0.000 0.000 0.000", "Ni 2.040 -0.624 -1.226", "Ni -2.040 -0.625 -1.227", "Al 0.000 -0.837 2.343", "Ni 0.001 2.510 0.016", "Al 1.953 1.010 1.261", "Al -1.953 1.010 1.261", "Ni -0.001 -2.541 0.070", "Ni 0.001 0.971 -2.364", "Al 0.000 -1.498 -2.275", "Ni 2.087 -1.467 1.207", "Ni -2.087 -1.466 1.207", "Al -2.005 1.860 -1.228", "Al 2.008 1.861 -1.228", "Ni 0.000 1.700 2.492", "Al 2.019 -3.088 -1.208", "Al -2.018 -3.089 -1.208", "Al 4.051 -0.060 -0.048", "Al -2.028 0.151 -3.528", "Al 2.029 0.152 -3.528", "Ni -2.009 0.073 3.551", "Ni 2.009 0.073 3.551", "Ni 0.001 -3.295 2.484", "Al 0.001 3.434 -2.372", "Ni 2.046 3.531 1.200", "Ni -2.043 3.531 1.200"], "at_the_reference": ["Cu 0.000 0.000 0.000", "Ni -2.047 0.834 1.182", "Ni -2.047 -0.835 -1.182", "Ni 2.047 0.835 1.182", "Ni 2.047 -0.834 -1.182", "Ni -0.001 0.845 -2.362", "Ni 0.001 -0.845 2.362", "Ni 0.000 2.514 -0.003", "Ni 0.000 -2.514 0.003", "Al 0.000 -1.621 -2.298", "Al 0.000 1.621 2.298", "Al -1.996 -1.631 1.150", "Al -1.996 1.630 -1.150", "Al 1.996 -1.630 1.150", "Al 1.996 1.631 -1.150", "Al -2.028 -0.009 3.505", "Al -2.029 0.008 -3.505", "Al 2.029 -0.008 3.505", "Al 2.028 0.009 -3.505", "Al 4.050 0.000 0.000", "Al -2.029 3.310 1.166", "Al -2.030 -3.310 -1.166", "Al 2.030 3.310 1.166", "Al 2.029 -3.310 -1.166", "Al 0.000 3.318 -2.338", "Al 0.000 -3.318 2.338"]}, "run_times": ["r²SCAN relaxation of the perfect crystal, in the DFT code (2 atoms): 16 s on 8 vCPUs (AMD EPYC).", "a search of a boundary's structures on the learned potential PET-MAD (42 atoms): 54 s on 16 vCPUs (AMD EPYC).", "r²SCAN relaxation of a fault, with single points of it and of the perfect crystal, in the DFT code (42 atoms): 952 s on 16 vCPUs (AMD EPYC).", "a search of a guest's sites and forms on the learned potential PET-MAD (168 atoms): 64 s on 16 vCPUs (AMD EPYC).", "r²SCAN runs of the wide cell without a guest, in the DFT code, 2 runs (168 atoms): 706 to 805 s each on 16 vCPUs (AMD EPYC 9755, Intel Xeon 6975P-C).", "r²SCAN relaxation and single point of a guest at one site, in the DFT code, 5 runs (168 atoms): 661 to 1,816 s each on 32 vCPUs (AMD EPYC, AMD EPYC 9755, Intel Xeon).", "PBEsol search for the perfect crystal's volume, in the DFT code (2 atoms): 5 s on 8 vCPUs (AMD EPYC).", "PBEsol single points on r²SCAN's structures, in the DFT code, 3 runs (168 atoms): 702 to 1,377 s each on 16 vCPUs (AMD EPYC 9755, Intel Xeon 6975P-C).", "RPBE search for the perfect crystal's volume, in the DFT code (2 atoms): 7 s on 8 vCPUs (AMD EPYC).", "RPBE single points on r²SCAN's structures, in the DFT code (168 atoms): 607 s on 16 vCPUs (AMD EPYC).", "RPBE single points on r²SCAN's structures, in the DFT code, 2 runs (168 atoms): 862 to 932 s each on 32 vCPUs (AMD EPYC 9755)."]}